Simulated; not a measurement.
{"material": "amorphous Si₆₉Al₃₁ oxynitride with 24% N", "family": "silicate, aluminate and oxynitride glasses", "design": {"Al": 31, "Mg": 0, "Sr": 0, "La": 0, "Y": 0, "Sc": 0, "Ta": 0, "Ti": 0, "nitrogen": 24}, "nominal_atomic_percent": {"Si": 26.06, "Al": 11.71, "O": 47.29, "N": 14.93}, "method": "One small cell of this glass, which a learned potential quenched from the melt. r²SCAN in the DFT code relaxed the atoms without spin, in a cell whose volume the potential had set, and HSE06 was run on the result. A gap lies between a cell's highest filled and lowest empty levels at Γ, so tail and defect states count. The formation energy is from the elements' crystals and O₂ and N₂ molecules, with no correction. The quench is many orders of magnitude faster than any real melt's, and the glass has no hydrogen or pores, so a deposited film may be denser or lighter. This composition may crystallise, unmix or lose nitrogen when it is really melted.", "check_against_measurements": "None of these values has been checked against measurements.", "atoms_in_the_cell": {"Al": 10, "N": 12, "O": 39, "Si": 21}, "shows_crystalline_order": false, "formation_energy_ev_per_atom": -2.454, "r2scan_gap_ev": 3.748, "hse06_gap_ev": 4.716, "relaxation": {"converged": true, "steps": 4, "energy_change_ev": -0.072, "largest_force_left_ev_per_angstrom": 0.051}, "structure_from_the_learned_potential": {"cubic_cell_side_angstrom": 10.151, "positions_angstrom": {"Al": [[8.78, 4.558, 1.64], [1.75, 8.812, 3.371], [8.561, 4.98, 4.822], [4.479, 9.454, 9.829], [1.573, 3.79, 2.108], [7.342, 8.883, 7.792], [2.923, 6.343, 1.353], [7.115, 6.152, 3.04], [5.293, 5.914, 5.633], [3.049, 6.415, 3.908]], "N": [[0.787, 2.425, 3.058], [4.77, 0.455, 6.007], [4.262, 7.559, 5.556], [4.034, 1.149, 9.645], [1.969, 6.099, 10.014], [5.668, 2.49, 7.808], [1.766, 7.008, 7.405], [1.839, 3.393, 8.76], [10.02, 5.364, 8.507], [9.332, 0.246, 0.913], [2.366, 0.186, 4.307], [9.25, 5.896, 6.219]], "O": [[2.892, 7.668, 2.554], [1.849, 0.166, 1.862], [2.624, 2.949, 1.014], [1.827, 7.463, 4.789], [5.57, 4.048, 9.774], [6.734, 1.553, 0.23], [7.478, 4.632, 8.069], [4.172, 5.016, 4.46], [5.39, 3.727, 2.44], [7.127, 5.23, 1.392], [7.625, 8.722, 2.341], [2.261, 5.276, 2.708], [4.534, 5.853, 1.119], [6.642, 8.615, 6.216], [0.057, 8.727, 2.922], [8.557, 2.728, 1.685], [7.533, 1.614, 6.382], [8.826, 5.592, 3.102], [3.324, 2.528, 3.485], [1.377, 1.049, 9.63], [5.593, 9.488, 3.855], [5.143, 5.137, 7.177], [10.133, 2.123, 6.9], [2.51, 9.405, 6.705], [8.71, 9.978, 7.765], [8.712, 0.749, 3.466], [1.024, 8.616, 9.898], [5.523, 2.847, 5.009], [0.257, 4.387, 0.912], [1.39, 4.39, 6.341], [8.676, 3.315, 4.302], [8.76, 2.092, 9.023], [2.541, 1.974, 6.488], [3.482, 8.205, 9.209], [5.212, 9.137, 1.2], [6.838, 5.574, 4.739], [5.988, 9.867, 8.733], [7.848, 7.271, 8.301], [5.745, 7.144, 2.94]], "Si": [[9.275, 2.251, 3.284], [5.883, 1.802, 6.238], [2.617, 2.133, 9.766], [2.634, 7.868, 6.207], [1.396, 2.939, 7.139], [3.032, 0.554, 5.848], [5.562, 4.671, 1.095], [2.017, 7.524, 9.092], [5.927, 4.151, 8.169], [5.328, 9.049, 5.416], [2.132, 1.374, 3.147], [5.637, 1.383, 9.133], [5.97, 8.68, 2.507], [8.357, 1.585, 0.365], [1.03, 4.764, 9.566], [8.973, 9.623, 2.454], [8.512, 5.875, 7.823], [8.776, 1.408, 7.482], [0.638, 5.722, 6.971], [4.588, 3.49, 3.844], [0.853, 10.069, 0.477]]}}, "structure_relaxed_by_dft": {"cubic_cell_side_angstrom": 10.151, "positions_angstrom": {"Al": [[8.776, 4.548, 1.64], [1.741, 8.807, 3.374], [8.58, 4.991, 4.823], [4.476, 9.458, 9.814], [1.586, 3.785, 2.111], [7.364, 8.886, 7.793], [2.923, 6.359, 1.349], [7.125, 6.158, 3.039], [5.295, 5.915, 5.643], [3.07, 6.425, 3.898]], "N": [[0.785, 2.42, 3.051], [4.773, 0.453, 6.014], [4.275, 7.568, 5.557], [4.026, 1.154, 9.623], [1.968, 6.102, 10.021], [5.687, 2.486, 7.807], [1.766, 7.0, 7.409], [1.834, 3.392, 8.76], [10.017, 5.373, 8.509], [9.328, 0.248, 0.92], [2.35, 0.18, 4.32], [9.25, 5.914, 6.224]], "O": [[2.901, 7.673, 2.558], [1.849, 0.152, 1.877], [2.643, 2.966, 1.014], [1.835, 7.441, 4.801], [5.564, 4.049, 9.768], [6.734, 1.522, 0.235], [7.486, 4.631, 8.066], [4.165, 5.017, 4.459], [5.37, 3.733, 2.432], [7.123, 5.228, 1.391], [7.613, 8.728, 2.335], [2.278, 5.275, 2.697], [4.532, 5.859, 1.105], [6.671, 8.631, 6.207], [0.045, 8.708, 2.906], [8.561, 2.723, 1.679], [7.535, 1.594, 6.367], [8.833, 5.609, 3.093], [3.318, 2.513, 3.487], [1.374, 1.061, 9.655], [5.579, 9.487, 3.856], [5.146, 5.131, 7.177], [10.12, 2.127, 6.892], [2.516, 9.397, 6.705], [8.725, 9.988, 7.796], [8.717, 0.734, 3.477], [1.027, 8.624, 9.91], [5.53, 2.852, 5.001], [0.256, 4.383, 0.911], [1.358, 4.385, 6.331], [8.693, 3.321, 4.285], [8.755, 2.121, 9.019], [2.53, 1.969, 6.498], [3.478, 8.203, 9.216], [5.194, 9.138, 1.201], [6.85, 5.583, 4.737], [5.977, 9.872, 8.723], [7.837, 7.269, 8.314], [5.761, 7.146, 2.942]], "Si": [[9.276, 2.234, 3.28], [5.89, 1.799, 6.232], [2.61, 2.141, 9.77], [2.639, 7.86, 6.213], [1.382, 2.941, 7.14], [3.031, 0.552, 5.862], [5.552, 4.678, 1.093], [2.016, 7.525, 9.097], [5.936, 4.145, 8.167], [5.347, 9.05, 5.418], [2.122, 1.356, 3.15], [5.633, 1.373, 9.129], [5.957, 8.687, 2.506], [8.357, 1.577, 0.344], [1.026, 4.771, 9.567], [8.964, 9.617, 2.451], [8.503, 5.884, 7.824], [8.778, 1.41, 7.486], [0.631, 5.724, 6.979], [4.575, 3.479, 3.837], [0.846, 10.071, 0.485]]}}, "run_times": ["a learned potential's quench at 7 K/ps in LAMMPS, 4 melts to a run, 4 runs (397 to 400 atoms): 3,925 to 4,064 s each on 4 vCPUs (AMD EPYC).", "a learned potential's quench of 6 small cells in LAMMPS (82 atoms): 243 s on 4 vCPUs (AMD EPYC).", "r²SCAN relaxation, 6 runs (82 atoms): 20 to 57 s each on 16 vCPUs (Intel Xeon).", "r²SCAN single point, 6 runs (82 atoms): 6 to 11 s each on 16 vCPUs (AMD EPYC, Intel Xeon).", "HSE06 single point, 6 runs (82 atoms): 13 to 51 s each on 16 vCPUs (AMD EPYC, Intel Xeon)."]}